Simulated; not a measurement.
{"material": "Ibam Ba₂ZnBi₂(010) on I-42d CuGaSe₂(101)", "family": "junctions of semiconductors and insulators", "design": {"substrate": "CuGaSe2", "film": "Ba2ZnBi2", "fit": 1}, "method": "One abrupt interface between two stoichiometric slabs in vacuum, at 0 K, with the film strained to the substrate. Indices are on the axes of each space group's standard setting. Each crystal was relaxed beforehand in r²SCAN+rVV10 in VASP. The learned potential PET-MAD ranked its faces and endings, and with D3 chose the arrangement, and but for magnetic metals and some other magnets set the film's thinning and inner displacements and each slab's far face, which DFT holds as they are. r²SCAN+rVV10 in our DFT code (PAW, 480 eV, dipole correction) relaxed up to 6 Å on each side of the interface, and the same atoms of each slab alone, for up to three pairs of endings. The values are those of the pair with the highest work of separation less the cost of its two cuts, which is the potential's less what the bare slabs gain in DFT. Band edges are those of the unstrained bulk crystals in HSE06, plus any spin–orbit shift from r²SCAN in VASP, lined up by the atoms' potentials in each slab's middle, and followed to the interface along any field there.", "check_against_measurements": {"summary": "The valence offsets were compared with published measurements on 103 pairs, whatever face was measured, and the conduction offsets on 40, many of them derived from measured gaps. They were 0.91 and 0.93 eV off (root mean square). Half of the valence offsets were within 0.38 eV, but 19 missed by over 1 eV, and the worst by 3.9 eV. Sorted afterwards, those with a face that is said to be made neutral by a partly filled plane, or with a warning of a field, did no better than predicting no change, and those with a gap of over 6 eV were about 1.2 eV off. The work and the dipole are unchecked. About a fifth of the library was added after this comparison: most of its magnets, ordered alloys and semimetals, every crystal of over 24 atoms, and those with Pr, Nd or a noble gas.", "properties": {"valence offset": {"bar": "missed, with a mean error in a change of 0.92 eV, against a bar of 0.35 and 1.76 for predicting no change", "least_change_taken_as_resolved": "0.95 eV"}, "conduction offset": {"bar": "missed, with a mean error in a change of 0.70 eV, against a bar of 0.35 and 1.42 for predicting no change", "least_change_taken_as_resolved": "0.95 eV"}}}, "known_limit": "Our DFT code often warns that a k-mesh, which is shifted off Γ, lacks the crystal's symmetry. For 107 bulk crystals with that warning, the HSE06 gaps were within 0.1 eV of VASP's. Its effect on the slabs is untested.", "warnings": ["Spin–orbit coupling may close or invert Ba₂ZnBi₂'s gap, which these edges don't allow for, so they may be out by a few tenths of an eV.", "Nothing tests how far the two crystals would react in time, or whether this interface could be grown. Other faces, endings or oxygen contents can give very different values."], "substrate": {"formula": "CuGaSe2", "space_group": "I-42d", "lattice_lengths_A": [5.594, 5.594, 11.04], "face": "(101)", "cells_in_the_ending": 1, "outer_planes_before_relaxing": "Se, Ga at 0.6 Å, Se at 1.3 Å, Ga at 1.9 Å", "on_the_relaxed_bare_face": "each element's outermost atom lies at a depth of 0.0 Å for Se, 1.2 Å for Ga and 3.0 Å for Cu", "hse06_gap_eV": 1.36, "r2scan_rvv10_gap_without_spin_orbit_coupling_eV": 0.59, "spin_orbit_coupling_included": true, "bare_ionisation_energy_eV": 5.65, "bare_electron_affinity_eV": 4.28}, "film": {"formula": "Ba2ZnBi2", "space_group": "Ibam", "lattice_lengths_A": [7.304, 14.387, 7.094], "face": "(010)", "cells_in_the_ending": 1, "outer_planes_before_relaxing": "Ba₂, Bi₂ at 0.3 Å, Zn₂ at 1.9 Å", "on_the_relaxed_bare_face": "each element's outermost atom lies at a depth of 0.0 Å for Ba, 0.2 Å for Bi and 1.9 Å for Zn", "note": "The lattice lengths are the unstrained crystal's, and the bare levels the strained film's.", "hse06_gap_eV": 0.03, "r2scan_rvv10_gap_without_spin_orbit_coupling_eV": 0.37, "spin_orbit_coupling_included": true, "bare_ionisation_energy_eV": 2.57, "bare_electron_affinity_eV": 2.54}, "fit": "2 cells of Ba₂ZnBi₂(010) on 3 of CuGaSe₂(101), with [001] along [11-1], in 103.9 Å² and 200 atoms; the film is strained by +4.7% and −4.3% in the plane and −0.2% along its normal", "values": {"valence_offset_eV": 1.19, "conduction_offset_eV": -0.14, "work_of_separation_J_per_m2": 0.67, "shortest_distance_across_A": 2.86, "interface_dipole_eV": -1.89, "alignment": "between types I and II, as the two conduction edges are nearly level"}, "standard_errors": {"work_of_separation_J_per_m2": 0.01, "valence_offset_eV": 0.25, "conduction_offset_eV": 0.25, "interface_dipole_eV": 0.3, "shortest_distance_across_A": 0.13}, "definitions": {"valence_offset_eV": "The film's valence edge less the substrate's.", "conduction_offset_eV": "The film's conduction edge less the substrate's.", "work_of_separation_J_per_m2": "The energy to part the interface into two relaxed slabs, with the film still strained.", "shortest_distance_across_A": "The shortest distance between an atom of the substrate and one of the film.", "interface_dipole_eV": "How far joining raises the film's levels against the substrate's, from where a common vacuum level puts them.", "standard_errors": "Rough allowances for tied endings, a field in a slab, charge in r²SCAN's bands or a semimetal's gap on the k-mesh. They aren't statistical, and leave out the method's own error."}, "search": ["the learned potential PET-MAD, with D3's dispersion, relaxed 32 placings of 2 pairs of endings, and has a work of separation of 0.66 J/m² for this one", "CuGaSe₂ ends, before relaxing and in one cell of its face, in Se, Ga at 0.6 Å, Se at 1.3 Å, Ga at 1.9 Å", "Ba₂ZnBi₂ ends, before relaxing and in one cell of its face, in Ba₂, Bi₂ at 0.3 Å, Zn₂ at 1.9 Å"], "other_endings": ["in the same DFT with CuGaSe₂ ending in Cu, Se at 0.6 Å, Cu at 1.2 Å, Se at 1.9 Å, which ranks 0.02 J/m² behind: valence offset +1.68 eV, conduction offset +0.35 eV, dipole −1.29 eV and work of separation 0.65 J/m², with a bare ionisation energy of 5.54 eV for CuGaSe₂ and Bi–Cu nearest across (its joined cell's furthest atom, of Cu, moved 1.30 Å; less sure, for charge in r²SCAN's own bands and a rearranged joined cell)", "another pair of endings ties with the first, in this ranking or in the potential's alone, so its values could have come first"], "bonding": "shortest distance across 2.86 Å (Bi–Ga, the film's atom first); contacts within 1.17 times their covalent radii and 0.7 Å of both atoms' shortest: Bi–Ga 1.9 per nm² at 2.86–2.87 Å, Ba–Se 7.7 per nm² at 3.04–3.87 Å", "structure": {"cell_A": [[-2.797, 6.188, 0.0], [-13.986, -6.188, 0.0], [0.0, 0.0, 64.8]], "symbols": "Cu Se Cu Se Ga Se Ga Se Cu Se Cu Se Ga Se Ga Se Cu Se Cu Se Ga Se Ga Se Cu Se Cu Se Ga Se Ga Se Cu Se Cu Se Ga Se Ga Se Cu Se Cu Se Ga Se Ga Se Cu Se Cu Se Ga Se Ga Se Cu Se Cu Se Ga Se Ga Se Cu Se Cu Se Ga Se Ga Se Cu Se Cu Se Ga Se Ga Se Cu Se Cu Se Ga Se Ga Se Cu Se Cu Se Ga Se Ga Se Cu Se Cu Se Ga Se Ga Se Cu Se Cu Se Ga Se Ga Se Cu Se Cu Se Ga Se Ga Se Ba Ba Bi Bi Zn Zn Bi Bi Ba Ba Ba Ba Bi Bi Zn Zn Bi Bi Ba Ba Ba Ba Bi Bi Zn Zn Bi Bi Ba Ba Ba Ba Bi Bi Zn Zn Bi Bi Ba Ba Ba Ba Bi Bi Zn Zn Bi Bi Ba Ba Ba Ba Bi Bi Zn Zn Bi Bi Ba Ba Ba Ba Bi Bi Zn Zn Bi Bi Ba Ba Ba Ba Bi Bi Zn Zn Bi Bi Ba Ba", "substrate_atoms": 120, "positions_from_the_learned_potential_A": [[-5.67, 0.38, 7.29], [-7.37, 1.67, 6.6], [-5.92, 2.95, 7.89], [-4.09, -0.96, 8.18], [-8.31, 1.01, 8.69], [-9.77, 2.84, 9.44], [-5.59, -1.44, 10.03], [-7.0, 0.42, 10.67], [-5.6, 2.27, 11.27], [-6.97, 4.13, 11.9], [-2.8, -0.2, 12.52], [-9.79, 1.65, 13.13], [-8.39, 3.53, 13.77], [-4.22, 5.39, 14.39], [-5.59, 1.06, 15.02], [-6.99, 2.94, 15.66], [-5.59, 4.79, 16.26], [-9.77, 0.47, 16.89], [-8.39, 2.33, 17.51], [-4.2, 4.18, 18.12], [-5.59, -0.13, 18.76], [-7.01, 1.73, 19.38], [-5.59, 3.59, 20.01], [-4.2, -0.72, 20.65], [-8.39, 1.13, 21.26], [-9.77, 2.99, 21.88], [-5.59, -1.33, 22.5], [-6.99, 0.52, 23.11], [-5.59, 2.4, 23.75], [-7.01, 4.26, 24.37], [-2.8, -0.07, 25.0], [-9.81, 1.78, 25.63], [-8.48, 3.65, 26.3], [-4.1, 5.56, 26.83], [-5.42, 1.04, 27.47], [-6.77, 3.01, 27.84], [-5.54, 4.96, 28.64], [-9.83, 0.73, 29.55], [-8.76, 2.75, 28.98], [-4.5, 4.04, 30.54], [-14.07, -5.81, 7.29], [-1.78, 1.67, 6.6], [-14.31, -3.24, 7.89], [-15.28, -0.96, 8.18], [-2.71, 1.01, 8.69], [-4.17, 2.84, 9.44], [-2.79, 4.75, 10.03], [-1.4, 0.42, 10.67], [-13.99, -3.92, 11.27], [-15.36, -2.06, 11.9], [-13.99, -0.2, 12.52], [-4.2, 1.65, 13.13], [-2.8, 3.53, 13.77], [-12.61, -0.8, 14.39], [-13.99, -5.12, 15.02], [-1.4, 2.94, 15.66], [-13.99, -1.4, 16.26], [-4.17, 0.47, 16.89], [-2.8, 2.33, 17.51], [-12.59, -2.01, 18.12], [-2.8, 6.06, 18.76], [-1.42, 1.73, 19.38], [-13.99, -2.6, 20.01], [-15.38, -0.72, 20.65], [-2.8, 1.13, 21.26], [-4.17, 2.99, 21.88], [-2.8, 4.86, 22.5], [-1.4, 0.52, 23.11], [-13.99, -3.79, 23.75], [-15.41, -1.93, 24.37], [-13.99, -0.07, 25.0], [-4.14, 1.82, 25.62], [-2.71, 3.65, 26.32], [-12.55, -0.61, 26.86], [-13.88, -4.99, 27.56], [-15.32, -3.17, 28.2], [-13.95, -1.25, 28.74], [-4.12, 0.57, 29.4], [-2.72, 2.46, 30.16], [-12.23, -1.62, 30.34], [-11.27, 0.38, 7.29], [-12.97, 1.67, 6.6], [-8.71, -3.24, 7.89], [-9.69, -0.96, 8.18], [-13.9, 1.01, 8.69], [-12.57, -3.35, 9.44], [-11.18, -1.44, 10.03], [-12.59, 0.42, 10.67], [-11.19, 2.27, 11.27], [-9.77, -2.06, 11.9], [-8.39, -0.2, 12.52], [-12.59, -4.53, 13.13], [-11.19, -2.66, 13.77], [-7.01, -0.8, 14.39], [-11.19, 1.06, 15.02], [-9.79, -3.25, 15.66], [-8.39, -1.4, 16.26], [-15.36, 0.47, 16.89], [-11.19, -3.86, 17.51], [-6.99, -2.01, 18.12], [-11.19, -0.13, 18.76], [-12.61, 1.73, 19.38], [-8.39, -2.6, 20.01], [-9.79, -0.72, 20.65], [-13.99, 1.13, 21.26], [-12.57, -3.19, 21.88], [-11.19, -1.33, 22.5], [-12.59, 0.52, 23.11], [-11.19, 2.4, 23.75], [-9.81, -1.93, 24.37], [-8.39, -0.07, 25.0], [-12.57, -4.36, 25.65], [-11.16, -2.51, 26.32], [-7.03, -0.64, 26.88], [-11.14, 1.27, 27.57], [-9.83, -3.17, 28.23], [-8.57, -1.17, 28.71], [-15.43, 0.53, 29.5], [-11.16, -3.83, 30.31], [-6.84, -1.68, 30.3], [-6.58, 4.31, 58.2], [-9.2, -0.58, 58.2], [-5.76, 0.96, 57.98], [-10.02, 2.78, 57.97], [-6.49, -1.23, 56.31], [-7.89, 1.87, 56.31], [-8.63, -0.33, 54.7], [-7.15, 4.06, 54.7], [-10.68, 2.48, 54.38], [-5.11, 1.25, 54.38], [-8.6, -0.3, 51.06], [-7.18, 4.02, 51.05], [-10.65, 2.51, 50.76], [-5.13, 1.21, 50.76], [-11.39, 0.31, 49.14], [-9.98, -2.78, 49.12], [-6.53, 4.31, 47.5], [-9.26, -0.58, 47.49], [-5.78, 0.93, 47.2], [-10.0, 2.8, 47.2], [-6.5, 4.34, 43.88], [-9.28, -0.62, 43.87], [-5.75, 0.97, 43.58], [-10.02, 2.76, 43.58], [-6.49, -1.24, 41.95], [-7.89, 1.86, 41.94], [-8.62, -0.33, 40.32], [-7.16, 4.06, 40.31], [-10.68, 2.48, 40.02], [-5.11, 1.25, 40.02], [-8.45, -0.26, 36.7], [-7.2, 4.01, 36.74], [-10.73, 2.48, 36.46], [-5.03, 1.25, 36.32], [-11.21, 0.23, 34.89], [-10.01, -2.69, 34.81], [-6.81, 4.18, 33.23], [-9.22, -0.61, 33.22], [-5.67, 0.94, 32.3], [-10.18, 2.64, 32.81], [-13.58, 1.21, 58.2], [-2.21, 2.52, 58.2], [-12.75, -2.14, 57.98], [-3.02, 5.87, 57.97], [-13.48, -4.32, 56.31], [-14.88, -1.23, 56.31], [-1.64, 2.77, 54.7], [-14.14, 0.96, 54.7], [-3.68, 5.57, 54.38], [-12.1, -1.84, 54.38], [-1.61, 2.8, 51.06], [-14.17, 0.93, 51.05], [-3.65, 5.61, 50.76], [-12.12, -1.88, 50.76], [-4.39, 3.4, 49.14], [-2.99, 0.31, 49.12], [-13.52, 1.21, 47.5], [-2.26, 2.52, 47.49], [-12.77, -2.17, 47.2], [-3.01, 5.89, 47.2], [-13.49, 1.25, 43.88], [-2.29, 2.47, 43.87], [-12.74, -2.13, 43.58], [-3.03, 5.85, 43.58], [-13.48, -4.33, 41.95], [-14.88, -1.23, 41.94], [-1.63, 2.76, 40.32], [-14.15, 0.97, 40.31], [-3.68, 5.57, 40.02], [-12.1, -1.84, 40.02], [-1.74, 2.72, 36.69], [-14.21, 0.97, 36.69], [-3.59, 5.61, 36.16], [-12.19, -1.85, 36.49], [-4.56, 3.44, 34.61], [-3.07, 0.14, 34.6], [-13.55, 1.38, 32.99], [-2.27, 2.43, 32.97], [-13.04, -2.16, 33.19], [-2.95, 5.92, 32.52]], "relaxed_positions_A": [[-5.67, 0.38, 7.29], [-7.37, 1.67, 6.6], [-5.92, 2.95, 7.89], [-4.09, -0.96, 8.18], [-8.31, 1.01, 8.69], [-9.77, 2.84, 9.44], [-5.59, -1.44, 10.03], [-7.0, 0.42, 10.67], [-5.6, 2.27, 11.27], [-6.97, 4.13, 11.9], [-2.8, -0.2, 12.52], [-9.79, 1.65, 13.13], [-8.39, 3.53, 13.77], [-4.22, 5.39, 14.39], [-5.59, 1.06, 15.02], [-6.99, 2.94, 15.66], [-5.59, 4.79, 16.26], [-9.77, 0.47, 16.89], [-8.39, 2.33, 17.51], [-4.2, 4.18, 18.12], [-5.59, -0.13, 18.76], [-7.01, 1.73, 19.38], [-5.59, 3.59, 20.01], [-4.2, -0.72, 20.65], [-8.39, 1.13, 21.26], [-9.77, 2.99, 21.88], [-5.59, -1.33, 22.5], [-6.99, 0.52, 23.11], [-5.59, 2.4, 23.75], [-7.01, 4.26, 24.37], [-2.8, -0.07, 25.0], [-9.81, 1.79, 25.64], [-8.44, 3.65, 26.29], [-4.1, 5.55, 26.82], [-5.44, 1.02, 27.47], [-6.78, 2.99, 27.86], [-5.54, 4.95, 28.65], [-9.84, 0.73, 29.55], [-8.78, 2.76, 29.0], [-4.47, 3.99, 30.5], [-14.07, -5.81, 7.29], [-1.78, 1.67, 6.6], [-14.31, -3.24, 7.89], [-15.28, -0.96, 8.18], [-2.71, 1.01, 8.69], [-4.17, 2.84, 9.44], [-2.79, 4.75, 10.03], [-1.4, 0.42, 10.67], [-13.99, -3.92, 11.27], [-15.36, -2.06, 11.9], [-13.99, -0.2, 12.52], [-4.2, 1.65, 13.13], [-2.8, 3.53, 13.77], [-12.61, -0.8, 14.39], [-13.99, -5.12, 15.02], [-1.4, 2.94, 15.66], [-13.99, -1.4, 16.26], [-4.17, 0.47, 16.89], [-2.8, 2.33, 17.51], [-12.59, -2.01, 18.12], [-2.8, 6.06, 18.76], [-1.42, 1.73, 19.38], [-13.99, -2.6, 20.01], [-15.38, -0.72, 20.65], [-2.8, 1.13, 21.26], [-4.17, 2.99, 21.88], [-2.8, 4.86, 22.5], [-1.4, 0.52, 23.11], [-13.99, -3.79, 23.75], [-15.41, -1.93, 24.37], [-13.99, -0.07, 25.0], [-4.15, 1.81, 25.62], [-2.73, 3.65, 26.3], [-12.55, -0.61, 26.86], [-13.88, -4.99, 27.56], [-15.32, -3.17, 28.15], [-13.96, -1.26, 28.74], [-4.11, 0.56, 29.38], [-2.68, 2.44, 30.13], [-12.25, -1.63, 30.34], [-11.27, 0.38, 7.29], [-12.97, 1.67, 6.6], [-8.71, -3.24, 7.89], [-9.69, -0.96, 8.18], [-13.9, 1.01, 8.69], [-12.57, -3.35, 9.44], [-11.18, -1.44, 10.03], [-12.59, 0.42, 10.67], [-11.19, 2.27, 11.27], [-9.77, -2.06, 11.9], [-8.39, -0.2, 12.52], [-12.59, -4.53, 13.13], [-11.19, -2.66, 13.77], [-7.01, -0.8, 14.39], [-11.19, 1.06, 15.02], [-9.79, -3.25, 15.66], [-8.39, -1.4, 16.26], [-15.36, 0.47, 16.89], [-11.19, -3.86, 17.51], [-6.99, -2.01, 18.12], [-11.19, -0.13, 18.76], [-12.61, 1.73, 19.38], [-8.39, -2.6, 20.01], [-9.79, -0.72, 20.65], [-13.99, 1.13, 21.26], [-12.57, -3.19, 21.88], [-11.19, -1.33, 22.5], [-12.59, 0.52, 23.11], [-11.19, 2.4, 23.75], [-9.81, -1.93, 24.37], [-8.39, -0.07, 25.0], [-12.57, -4.37, 25.64], [-11.17, -2.51, 26.31], [-7.04, -0.67, 26.88], [-11.15, 1.27, 27.58], [-9.84, -3.17, 28.21], [-8.58, -1.19, 28.72], [-15.43, 0.53, 29.49], [-11.17, -3.83, 30.31], [-6.85, -1.68, 30.32], [-6.59, 4.3, 58.2], [-9.21, -0.59, 58.19], [-5.77, 0.95, 57.97], [-10.02, 2.77, 57.97], [-6.5, -1.23, 56.3], [-7.89, 1.86, 56.31], [-8.64, -0.34, 54.69], [-7.16, 4.05, 54.69], [-10.68, 2.47, 54.38], [-5.12, 1.24, 54.38], [-8.61, -0.3, 51.05], [-7.19, 4.01, 51.05], [-10.65, 2.51, 50.76], [-5.14, 1.2, 50.76], [-11.39, 0.3, 49.13], [-9.99, -2.79, 49.12], [-6.53, 4.3, 47.49], [-9.26, -0.59, 47.49], [-5.79, 0.92, 47.2], [-10.01, 2.79, 47.19], [-6.51, 4.34, 43.87], [-9.29, -0.63, 43.87], [-5.76, 0.96, 43.57], [-10.03, 2.75, 43.58], [-6.5, -1.24, 41.95], [-7.89, 1.85, 41.94], [-8.63, -0.34, 40.31], [-7.17, 4.06, 40.31], [-10.68, 2.47, 40.02], [-5.12, 1.24, 40.01], [-8.41, -0.26, 36.66], [-7.24, 3.99, 36.73], [-10.76, 2.46, 36.49], [-5.01, 1.26, 36.37], [-11.2, 0.23, 34.9], [-10.02, -2.71, 34.78], [-6.84, 4.2, 33.27], [-9.27, -0.63, 33.18], [-5.67, 0.97, 32.32], [-10.12, 2.67, 32.88], [-13.58, 1.21, 58.2], [-2.22, 2.51, 58.19], [-12.76, -2.14, 57.97], [-3.03, 5.86, 57.97], [-13.49, -4.33, 56.3], [-14.89, -1.24, 56.31], [-1.65, 2.76, 54.69], [-14.15, 0.96, 54.69], [-3.69, 5.56, 54.38], [-12.11, -1.85, 54.38], [-1.61, 2.79, 51.05], [-14.18, 0.92, 51.05], [-3.66, 5.6, 50.76], [-12.13, -1.89, 50.76], [-4.4, 3.4, 49.13], [-3.0, 0.31, 49.12], [-13.53, 1.21, 47.49], [-2.27, 2.51, 47.49], [-12.78, -2.17, 47.2], [-3.02, 5.89, 47.19], [-13.5, 1.24, 43.87], [-2.29, 2.47, 43.87], [-12.75, -2.13, 43.57], [-3.04, 5.84, 43.58], [-13.49, -4.34, 41.95], [-14.89, -1.24, 41.94], [-1.64, 2.75, 40.31], [-14.16, 0.96, 40.31], [-3.69, 5.56, 40.02], [-12.11, -1.85, 40.01], [-1.74, 2.7, 36.72], [-14.18, 0.97, 36.71], [-3.5, 5.62, 36.12], [-12.18, -1.85, 36.51], [-4.57, 3.44, 34.62], [-3.05, 0.15, 34.64], [-13.57, 1.38, 32.96], [-2.32, 2.45, 32.98], [-13.08, -2.13, 33.22], [-3.0, 5.94, 32.49]], "largest_force_eV_per_A": 0.06}, "run_times": ["structure search with the learned potential PET-MAD and D3 (200 atoms): 370 s on 16 vCPUs (AMD EPYC).", "r²SCAN+rVV10 potentials and edges of a bulk crystal in our DFT code, 2 runs (8 to 10 atoms): 7 to 13 s each on 16 vCPUs (AMD EPYC).", "HSE06 band edges of a bulk crystal in our DFT code, 2 runs (8 to 10 atoms): 14 to 21 s each on 16 vCPUs (AMD EPYC).", "r²SCAN+rVV10 relaxation of a slab in our DFT code, 2 runs (200 atoms): 1,053 to 1,403 s each on 60 vCPUs (Intel Xeon).", "r²SCAN+rVV10 single point of a slab in our DFT code, 2 runs (200 atoms): 356 to 553 s each on 60 vCPUs (AMD EPYC, Intel Xeon).", "r²SCAN+rVV10 relaxation of a slab in our DFT code, 3 runs (80 to 120 atoms): 144 to 389 s each on 16 vCPUs (AMD EPYC).", "r²SCAN+rVV10 single point of a slab in our DFT code, 3 runs (80 to 120 atoms): 123 to 247 s each on 16 vCPUs (AMD EPYC)."]}